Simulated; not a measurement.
{"formula": "K2ZrAs2S6", "space_group": "P-3", "property": "orbital make-up of the electronic states", "method": {"name": "r²SCAN+rVV10, with Löwdin's projections of the states", "program": "our DFT code", "known_error": "In our tests on 61 crystals, our DFT code and VASP agreed within 0.05 eV on a centre and 1 point on a share nine times in ten, but another choice of orbitals often changes a share by 10 to 60% of itself, and typically moves a centre by 0.1 eV, or by 0.3 for an early metal's d and 0.7 for a metal's p."}, "notes": ["Our DFT code projects the states on free atoms' orbitals, made orthogonal by Löwdin's method, and our own script averages over energy, so counts and shares are approximate.", "A shell's centre is the mean energy of the middle 80% of its filled states, over all its element's atoms, and its marks are the means around their 10% and 90% points. Its count includes its share of the bonds, so a formally empty shell has one too.", "Energies are from the valence-band top, and states are counted down to −17 eV. A shell may have gaps between its marks, so its centre is a mean and needn't be a level. Weight in a distant band can pull a mark far out, and the centre too.", "The shares of the highest filled and the lowest empty state are means over any states that are degenerate with them. Those within 0.3 eV can differ, since a flatter band nearby can outweigh that state.", "The rest of the states lies in shells that aren't named, such as most elements' outer s, or in no orbital, as between the atoms. Most metals' empty p shells aren't projected on, so their neighbours' counts and shares take in part of that weight.", "The remaining notes are on the crystal's structure and ground state.", "The gap in r²SCAN+rVV10 is typically 20 to 30% too narrow, by our tests."], "structure": {"cell": {"a": 6.74, "c": 7.108}, "sites": [["K", "2d", "1/3", "2/3", 0.413], ["Zr", "1a", 0, 0, 0], ["As", "2d", "1/3", "2/3", 0.9359], ["S", "6g", 0.0955, 0.3388, 0.7787]], "relaxed_in": "r²SCAN+rVV10", "starting_structure": "a guess, made by putting other elements into another crystal's structure, and relaxing or resizing it with learned potentials"}, "values": {"filled_shells": {"K 3p": {"electrons_per_atom": 6.0, "centre_eV": -12.85, "lower_mark_eV": -13.0, "upper_mark_eV": -12.6}, "Zr 4d": {"electrons_per_atom": 2.5, "centre_eV": null, "lower_mark_eV": null, "upper_mark_eV": -0.8}, "As 4s": {"electrons_per_atom": 1.8, "centre_eV": -10.0, "lower_mark_eV": -14.2, "upper_mark_eV": -2.0}, "As 4p": {"electrons_per_atom": 2.8, "centre_eV": null, "lower_mark_eV": null, "upper_mark_eV": -0.8}, "S 3p": {"electrons_per_atom": 4.7, "centre_eV": -2.0, "lower_mark_eV": -4.6, "upper_mark_eV": -0.4}}, "shares_within_0.3_eV_of_the_valence_band_top_percent": {"S 3p": 77, "As 4p": 10, "As 4s": 6, "Zr 4d": 4, "the rest": 3}, "shares_within_0.3_eV_of_the_conduction_band_bottom_percent": {"Zr 4d": 59, "As 4p": 18, "S 3p": 15, "As 4s": 1, "the rest": 8}, "shares_of_the_highest_filled_state_percent": {"S 3p": 76, "As 4p": 9, "As 4s": 7, "Zr 4d": 6, "the rest": 2}, "shares_of_the_lowest_empty_state_percent": {"Zr 4d": 65, "As 4p": 20, "S 3p": 7, "As 4s": 1, "the rest": 8}}, "ground_state": {"method": "r²SCAN+rVV10", "program": "our DFT code", "energy_above_hull_meV_per_atom": 0, "magnetic_order": "none"}, "notes_on_the_results": {"notes": ["Part of Zr 4d lies far down, among the s bands, which pull its lower mark down to −9.7 eV, and can pull its centre too, which comes out at −2.94 eV, so neither is given as a value.", "Part of As 4p lies far down, among the s bands, which pull its lower mark down to −12.0 eV, and can pull its centre too, which comes out at −4.26 eV, so neither is given as a value.", "The highest energy at which K 3p holds most of the states is −12.73 eV, and the next band begins 0.30 eV above that."]}, "run_times": {"this_property": ["Our DFT code, r²SCAN+rVV10 single point with density of states (11 atoms, 100 k-points, 800-point k-mesh for the density of states): 11 s on 16 vCPUs (AMD EPYC)."]}}